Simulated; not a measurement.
{"subject": "Segregation of Zr to the Σ9 (221)[1-10] symmetric tilt boundary of Rh (fcc)", "series": ["Guests at the Σ9 (221)[1-10] symmetric tilt boundary of Rh (fcc), in which the guest changes", "Zr at the grain boundaries of Rh (fcc), in which the boundary changes", "Zr at the Σ9 (221)[1-10] symmetric tilt boundary of fcc metals, in which the host changes"], "method": "Plane-wave PAW r²SCAN, at a cutoff of 450 eV, with no spin–orbit coupling, zero-point energy or entropy. The periodic cell has 152 sites and one guest for every 0.87 nm² of the boundary, 9.7 Å from its images. Its size is fixed, and its second boundary, whose atoms are held, is 12.3 Å away. The learned potential PET-MAD proposed forms at the boundary from 21 starts. r²SCAN relaxed 6 of those forms, mostly the likeliest to be lowest. The perfect crystal, in a cell of 108 sites, was searched likewise. The starts had the guest both on sites and in holes, and an atom that it replaces goes to the perfect crystal. A guest beside a vacancy wasn't tried, and a large one may lie lower there. Relaxations ran to 0.015 eV/Å, looser than the program's default, on 4 k-points with a Gaussian smearing of 0.25 eV. Each energy is a single point on 28 k-points, at a smearing of 0.15 eV, with a search for lower electronic states, extrapolated to no smearing. In those the program solves a few k-points and interpolates to the rest, which isn't its default, and the search's trials take a coarser mesh. The other cells' meshes are about as dense. The other methods are such single points on r²SCAN's lowest structures, scaled to their own volume of Rh: PBEsol (360 eV, lengths × 0.9943) and RPBE (360 eV, lengths × 1.0142). Neighbours are an element's atoms up to 1.25 times as far as its nearest. A segregation energy is a form's energy less that of the guest's lowest form in the perfect crystal, so a negative one means that the boundary binds it. Whether the guest would dissolve or precipitate isn't tested.", "known_errors": "In our tests on 14 cases in metals, twice the area moved the lowest segregation energy by 0.04 eV on average (6% of the mean size, and at most 0.20 eV), and the change in the work of separation by 0.05 eV on average (5% of the mean size, and at most 0.39 eV). Harder searches on other potentials found a form over 0.05 eV lower, in the bulk or at the boundary, in none of 40 random cases, and on the faces in 1 of 40.", "lab_check": "This sort missed its lab check, of segregation energies in metals. Differences between guests' enthalpies in one metal were off by 0.43 eV, or 139% of their measured size. The median of three of our higher-energy boundaries stood for a polycrystal. Ours is the lowest site's energy at 0 K, while a measurement is made hot, and averages over many sites.", "clean_boundary": {"method": "r²SCAN", "crystal": "fcc", "sigma": 9, "disorientation_deg": 38.94, "energy_J_m2": 1.179, "excess_volume_A": 0.27, "work_of_separation_J_m2": 3.84, "roomiest_hole_radius_A": 2.08, "roomiest_hole_radius_in_the_bulk_A": 1.9, "repeat_in_coincidence_cells": 1, "found_by": "A search of 1,850 trials on interatomic potentials, ranked by the learned PET-MAD, varied the grains' slide, the boundary's number of atoms and its repeat, at the crystal's composition. r²SCAN relaxed the lowest candidates, and this is the lowest of those that ended soundly, or the simplest that ties with it."}, "in_the_perfect_crystal": [{"form": "in place of Rh", "r²SCAN": {"site_without_the_guest": {"neighbours": "12 Rh at a mean 2.69 Å", "Voronoi_volume_A3": 13.7}, "guest_to_neighbours_A": {"Rh": [2.72, 2.72, 2.72, 2.72, 2.72, 2.72, 2.72, 2.72, 2.72, 2.72, 2.72, 2.72]}, "guest_Voronoi_volume_A3": 14.2, "largest_move_of_the_host_A": 0.04, "guest_Bader_charge_e": 1.73}}], "at_the_boundary": [{"form": "in place of Rh, 1.1 Å from the plane (the roomiest site)", "such_places_per_nm2": 9.23, "r²SCAN": {"site_without_the_guest": {"neighbours": "10 Rh at a mean 2.66 Å", "Voronoi_volume_A3": 14.9}, "guest_off_that_site_A": 0.33, "guest_to_neighbours_A": {"Rh": [2.51, 2.61, 2.62, 2.74, 2.74, 2.87, 2.87, 2.91, 2.91, 2.95, 2.97]}, "guest_Voronoi_volume_A3": 16.1, "largest_move_of_the_host_A": 0.16, "guest_Bader_charge_e": 1.75, "segregation_energy_eV": -0.41}}, {"form": "in place of Rh, 3.6 Å from the plane", "such_places_per_nm2": 9.23, "r²SCAN": {"site_without_the_guest": {"neighbours": "12 Rh at a mean 2.69 Å", "Voronoi_volume_A3": 13.8}, "guest_to_neighbours_A": {"Rh": [2.7, 2.71, 2.71, 2.72, 2.72, 2.72, 2.72, 2.72, 2.72, 2.8, 2.8, 2.81]}, "guest_Voronoi_volume_A3": 14.5, "largest_move_of_the_host_A": 0.11, "guest_Bader_charge_e": 1.74, "segregation_energy_eV": -0.3}}, {"form": "in place of Rh, 1.7 Å from the plane", "such_places_per_nm2": 9.23, "r²SCAN": {"site_without_the_guest": {"neighbours": "12 Rh at a mean 2.74 Å", "Voronoi_volume_A3": 14.6}, "guest_to_neighbours_A": {"Rh": [2.65, 2.65, 2.67, 2.67, 2.73, 2.73, 2.78, 2.81, 2.81, 2.89, 2.89, 3.13]}, "guest_Voronoi_volume_A3": 15.4, "largest_move_of_the_host_A": 0.09, "guest_Bader_charge_e": 1.73, "segregation_energy_eV": -0.1}}, {"form": "in place of Rh, 2.4 Å from the plane", "such_places_per_nm2": 9.23, "r²SCAN": {"site_without_the_guest": {"neighbours": "11 Rh at a mean 2.67 Å", "Voronoi_volume_A3": 14.4}, "guest_to_neighbours_A": {"Rh": [2.63, 2.63, 2.66, 2.66, 2.74, 2.74, 2.79, 2.8, 2.8, 2.8, 2.91]}, "guest_Voronoi_volume_A3": 15.4, "largest_move_of_the_host_A": 0.15, "guest_Bader_charge_e": 1.73, "segregation_energy_eV": -0.06}}, {"form": "in place of Rh, 3.0 Å from the plane (the tightest site)", "such_places_per_nm2": 9.23, "r²SCAN": {"site_without_the_guest": {"neighbours": "12 Rh at a mean 2.68 Å", "Voronoi_volume_A3": 13.6}, "guest_to_neighbours_A": {"Rh": [2.65, 2.69, 2.69, 2.71, 2.71, 2.71, 2.71, 2.71, 2.74, 2.74, 2.75, 2.75]}, "guest_Voronoi_volume_A3": 14.2, "largest_move_of_the_host_A": 0.1, "guest_Bader_charge_e": 1.72, "segregation_energy_eV": 0.09}}, {"form": "in place of Rh, 0.6 Å from the plane", "such_places_per_nm2": 9.23, "r²SCAN": {"site_without_the_guest": {"neighbours": "10 Rh at a mean 2.63 Å", "Voronoi_volume_A3": 14.1}, "guest_to_neighbours_A": {"Rh": [2.52, 2.68, 2.68, 2.69, 2.69, 2.72, 2.72, 2.73, 2.75, 2.75]}, "guest_Voronoi_volume_A3": 15.2, "largest_move_of_the_host_A": 0.13, "guest_Bader_charge_e": 1.68, "segregation_energy_eV": 0.23}}], "lowest_form": {"segregation_energy_eV": {"r²SCAN": -0.41, "PBEsol": -0.47, "RPBE": -0.37}, "agreement": "The methods agree on the sign. In r²SCAN, PBEsol and RPBE the boundary binds the guest. They span 0.10 eV, or 21% of the largest."}, "cohesion": {"method": "The cell is parted at the weakest cut that was found for the clean boundary (others may be as weak) by 13 Å of vacuum, with a dipole correction, and relaxed. The change in the work of separation is the guest's energy on the faces less that in its lowest form at the boundary (Rice and Wang's measure), so a positive one strengthens it and a negative one embrittles it. This is ideal brittle parting, with no plasticity, and it matters only as far as the guest gathers there. r²SCAN relaxed 4 of the potential's forms on the faces.", "lab_check": "This sort passed its lab check, of the sign of a guest's effect on cohesion in metals. Most of those measurements are loose, and the size of the change is unchecked.", "doubts": ["Some of these results are doubtful; see the notes after them."], "with_the_guest_in_its_lowest_form_on_or_just_under_either_face": {"form": "in place of Rh, 2.3 Å beneath the outermost plane of a face", "r²SCAN": {"site_without_the_guest": {"neighbours": "12 Rh at a mean 2.68 Å", "Voronoi_volume_A3": 13.6}, "guest_to_neighbours_A": {"Rh": [2.59, 2.66, 2.66, 2.71, 2.71, 2.74, 2.74, 2.74, 2.74, 2.76, 2.76, 2.78]}, "guest_Voronoi_volume_A3": 14.2, "largest_move_of_the_host_A": 0.12, "guest_Bader_charge_e": 1.75, "change_in_work_function_eV": 0.02, "segregation_energy_eV": -0.48}, "change_in_work_of_separation_eV_per_guest": {"r²SCAN": -0.07, "PBEsol": -0.02, "RPBE": -0.08}, "at_this_coverage": {"r²SCAN": {"J_m2": -0.01, "percent_of_the_clean_work": -0.3}}, "agreement": "In r²SCAN and RPBE it lowers the work of separation of the boundary. In PBEsol the value is within 0.05 eV of zero. They span 0.06 eV, or 75% of the largest."}, "with_the_guest_left_where_that_cut_finds_it": {"form": "in place of Rh, 0.3 Å beneath the outermost plane of a face, though open to the vacuum", "r²SCAN": {"site_without_the_guest": {"neighbours": "9 Rh at a mean 2.66 Å"}, "guest_to_neighbours_A": {"Rh": [2.64, 2.64, 2.75, 2.75, 2.76, 2.76, 2.79, 2.79, 2.81]}, "largest_move_of_the_host_A": 0.08, "guest_Bader_charge_e": 1.68, "change_in_work_function_eV": -0.21, "segregation_energy_eV": -0.41}, "change_in_work_of_separation_eV_per_guest": {"r²SCAN": 0.0, "PBEsol": -0.05, "RPBE": 0.09}, "at_this_coverage": {"r²SCAN": {"J_m2": 0.0, "percent_of_the_clean_work": 0.0}}, "agreement": "In RPBE it raises the work of this parting, which isn't the easiest. In r²SCAN and PBEsol the value is within 0.05 eV of zero. They span 0.14 eV, or 156% of the largest."}, "notes_on_the_results": {"doubts": ["In r²SCAN, on the faces, the cell without the guest is magnetic, which may be an artefact."]}}, "structure": {"about": "The lowest form at the boundary, relaxed in r²SCAN, in Å, from the guest outwards. The boundary is normal to z.", "cell": [[5.375, 8.062, 0.0], [-5.375, 8.062, 0.0], [0.0, 0.0, 24.61]], "atoms": "Zr 0.00 0.00 0.00; Rh -0.01 -2.12 1.34; Rh 1.39 2.20 0.23; Rh -1.40 2.20 0.23; Rh 2.72 -0.08 -0.35; Rh -2.72 -0.08 -0.35; Rh 1.34 1.22 -2.22; Rh -1.34 1.22 -2.22; Rh 1.35 -2.41 -0.92; Rh -1.36 -2.41 -0.92; Rh 0.00 1.63 2.46; Rh 0.00 -1.02 -2.79; Rh 1.33 -0.59 3.12; Rh -1.33 -0.59 3.12; Rh 2.67 -1.98 1.32; Rh -2.68 -1.99 1.32; Rh 0.00 3.46 -1.60; Rh 2.68 1.58 2.46; Rh -2.69 1.58 2.46; Rh 2.68 -1.02 -2.83; Rh -2.68 -1.02 -2.83; Rh 1.33 3.97 1.95; Rh -1.34 3.97 1.95; Rh 2.69 3.46 -1.63; Rh -2.70 3.46 -1.63; Rh 4.03 1.22 -2.25; Rh -4.03 1.22 -2.25; Rh 0.00 -2.86 3.83; Rh 1.37 -4.19 1.94; Rh -1.37 -4.19 1.94; Rh 0.00 2.56 -4.12; Rh 0.00 -4.59 -1.60; Rh 1.34 0.30 -4.73; Rh -1.34 0.30 -4.73; Rh -1.34 -3.24 -3.48; Rh 1.34 -3.24 -3.48; Rh 0.00 0.75 5.02; Rh 4.02 -0.59 3.15; Rh -4.02 -0.59 3.15; Rh 2.68 -2.83 3.81; Rh -2.68 -2.83 3.82; Rh 1.35 2.98 4.41; Rh -1.35 2.98 4.41; Rh 2.69 2.57 -4.15; Rh -2.70 2.57 -4.15; Rh 0.00 -1.92 -5.40; Rh 2.68 0.74 5.03; Rh -2.68 0.74 5.03; Rh 1.35 5.65 -0.91; Rh -1.35 5.65 -0.91; Rh 1.34 -1.49 5.69; Rh -1.34 -1.49 5.69; Rh 1.35 4.81 -3.48; Rh -1.35 4.81 -3.48; Rh 1.34 -5.97 0.21; Rh -1.34 -5.97 0.21; Rh 4.03 0.31 -4.75; Rh -4.03 0.31 -4.75; Rh -0.01 6.09 1.33; Rh 2.68 -1.91 -5.38; Rh -2.69 -1.91 -5.38; Rh 0.00 5.25 3.83; Rh 0.00 1.66 -6.62; Rh 0.00 -5.49 -4.13; Rh 1.34 -5.11 4.41; Rh -1.35 -5.11 4.41; Rh 0.00 -6.50 2.44; Rh 4.03 -1.48 5.70; Rh -4.03 -1.48 5.70; Rh -1.34 3.93 -6.01; Rh 1.34 3.93 -6.01; Rh 2.68 1.66 -6.63; Rh 0.00 -3.75 6.31; Rh -2.69 1.66 -6.63; Rh 1.34 2.10 6.94; Rh -1.35 2.10 6.94; Rh -1.35 -4.14 -6.01; Rh 1.35 -4.14 -6.01; Rh 1.34 -0.57 -7.28; Rh -1.35 -0.57 -7.28; Rh 0.00 -0.12 7.57; Rh 0.00 7.03 -2.83; Rh 0.00 4.32 6.31; Rh 2.68 -3.75 6.31; Rh -2.69 -3.75 6.31; Rh 0.00 8.00 -0.29; Rh 2.68 -0.12 7.58; Rh -2.69 -0.12 7.58; Rh 0.00 6.15 -5.38; Rh 4.03 -0.58 -7.28; Rh -4.03 -0.58 -7.28; Rh 0.00 -2.80 -7.91; Rh 1.34 -2.38 8.19; Rh -1.35 -2.38 8.19; Rh 2.69 -2.80 -7.92; Rh -2.69 -2.80 -7.92; Rh 0.00 -7.32 5.03; Rh 1.34 3.01 -8.51; Rh -1.34 3.01 -8.51; Rh 0.00 0.76 -9.16; Rh 0.00 -6.40 -6.63; Rh 1.34 -5.97 6.94; Rh -1.35 -5.97 6.94; Rh 0.00 3.44 8.85; Rh 0.00 5.26 -7.92; Rh 2.68 0.76 -9.17; Rh -2.69 0.76 -9.17; Rh 1.34 1.22 9.48; Rh -1.35 1.22 9.48; Rh 2.68 3.44 8.85; Rh -2.69 3.44 8.85; Rh 0.00 -4.62 8.85; Rh 1.34 -5.05 -8.52; Rh -1.35 -5.05 -8.52; Rh 1.34 -1.43 -9.84; Rh -1.35 -1.43 -9.84; Rh 1.34 5.68 8.19; Rh -1.35 5.68 8.19; Rh 0.00 -1.02 10.08; Rh 4.03 1.22 9.48; Rh -4.03 1.22 9.48; Rh 2.68 -1.03 10.08; Rh -2.69 -1.03 10.08; Rh 4.03 -1.43 -9.84; Rh -4.03 -1.43 -9.84; Rh 0.00 7.94 7.58; Rh 0.00 -3.76 -10.42; Rh 1.34 2.14 -10.98; Rh -1.34 2.14 -10.98; Rh 0.00 4.30 -10.42; Rh 1.34 -3.28 10.72; Rh -1.35 -3.28 10.72; Rh 2.69 -3.76 -10.42; Rh -2.69 -3.76 -10.42; Rh 0.00 2.60 11.40; Rh 0.00 -7.30 -9.16; Rh 1.34 4.79 10.73; Rh -1.35 4.79 10.73; Rh 2.69 2.60 11.40; Rh -2.69 2.60 11.40; Rh 1.34 0.27 11.99; Rh -1.34 0.27 11.99; Rh 0.00 -1.89 -12.07; Rh 0.00 7.04 10.08; Rh 2.69 -1.89 -12.07; Rh -2.69 -1.89 -12.07; Rh 1.34 -5.92 -10.98; Rh -1.35 -5.92 -10.98; Rh 0.00 -5.46 11.40; Rh 4.03 0.27 11.99; Rh -4.03 0.27 11.99; Rh 0.00 6.17 -12.07"}, "run_times": ["relaxations with the learned potential PET-MAD, which propose the guest's sites, 3 runs (108 to 152 atoms): 152 to 216 s each on 16 vCPUs (AMD EPYC, Intel Xeon).", "r²SCAN relaxation, 11 runs (108 to 152 atoms): 100 to 1,546 s each on 8 vCPUs (AMD EPYC, Intel Xeon).", "r²SCAN single point, with a search for lower electronic states, in the DFT code, 2 runs (108 to 152 atoms): 33 to 67 s each on one H200.", "r²SCAN single point, with a search for lower electronic states, in the DFT code, 8 runs (108 to 152 atoms): 517 to 1,882 s each on 16 vCPUs (AMD EPYC, AMD EPYC 9755, Intel Xeon, Intel Xeon 6975P-C).", "PBEsol stresses of the perfect crystal, for its lattice, in the DFT code (1 atoms): 6 s on 16 vCPUs (AMD EPYC).", "PBEsol single point, with a search for lower electronic states, in the DFT code, 2 runs (108 atoms): 144 to 209 s each on 8 vCPUs (AMD EPYC).", "RPBE stresses of the perfect crystal, for its lattice, in the DFT code (1 atoms): 5 s on 16 vCPUs (AMD EPYC).", "RPBE single point, with a search for lower electronic states, in the DFT code, 2 runs (108 atoms): 247 to 941 s each on 8 vCPUs (AMD EPYC, Intel Xeon).", "PBEsol single point, with a search for lower electronic states, in the DFT code, 3 runs (152 atoms): 24 to 36 s each on one H100.", "PBEsol single point, with a search for lower electronic states, in the DFT code, 2 runs (152 atoms): 22 to 24 s each on one H200.", "RPBE single point, with a search for lower electronic states, in the DFT code, 3 runs (152 atoms): 27 to 41 s each on one H100.", "RPBE single point, with a search for lower electronic states, in the DFT code, 2 runs (152 atoms): 24 s each on one H200.", "r²SCAN relaxation (152 atoms): 36 s on one H200.", "r²SCAN relaxation, 5 runs (152 atoms): 34 to 56 s each on one H100.", "r²SCAN single point, with a search for lower electronic states, in the DFT code, 2 runs (152 atoms): 72 to 76 s each on one H100."]}